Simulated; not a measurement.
{"series": "Ni in place of Al at the dislocations of Al", "what_changes": "the dislocation", "about": "These values are gathered from the members' own records, and the series may have further members that aren't given here. A pair of members is compared in the methods that have both. The methods disagree on it if two put it in opposite orders, each by more than any stated margin, and it's otherwise too close to tell if one is within that margin. Signs are counted likewise. A percentage is null where the mean size is within the margin. Agreement between methods doesn't show that they're right.", "quantities": [{"quantity": "the binding energy at the best place found, in eV (positive for attraction)", "methods_and_checks": ["Plane-wave PAW DFT, on periodic arrays of dislocations 1 to 4 nm apart. PBEsol relaxed the structures, or RPBE those of Fe, Co and Ni, and the other methods are single points. This kind of calculation narrowly missed its check against measurements. r²SCAN gave 9 of 13 bindings within a factor of 1.5 (median error 18%), while H in Al, N in Fe, O in Ta and Ag in Al were 36 to 70% too weak. Differences between like cases had 13 of 16 signs right, but a median error of 53%, where 50% was allowed. That covers only the hosts Al, Fe, Ni, Cu, Ag, Ta and W."], "members": [{"member": "1/2⟨110⟩ 60° dislocation", "PBEsol": 0.35, "r²SCAN": 0.34, "RPBE": 0.3}, {"member": "1/2⟨110⟩ edge dislocation", "PBEsol": 0.35, "r²SCAN": 0.36, "RPBE": 0.3}], "agreement": {"margin": 0.03, "all methods": {"on_each_member's_sign": {"agree": 2, "disagree": 0}, "on_each_pair's_order": {"agree": 0, "disagree": 0, "too_close_to_tell": 1}}, "r²SCAN against PBEsol": {"on_each_member's_sign": {"agree": 2, "disagree": 0}, "on_each_pair's_order": {"agree": 0, "disagree": 0, "too_close_to_tell": 1}, "mean_difference": 0.0, "mean_absolute_difference_as_percent_of_the_mean_size": 2.9, "mean_absolute_difference_in_changes_between_members_as_percent_of_their_mean_size": null}, "RPBE against PBEsol": {"on_each_member's_sign": {"agree": 2, "disagree": 0}, "on_each_pair's_order": {"agree": 0, "disagree": 0, "too_close_to_tell": 1}, "mean_difference": -0.05, "mean_absolute_difference_as_percent_of_the_mean_size": 14.3, "mean_absolute_difference_in_changes_between_members_as_percent_of_their_mean_size": null}}}]}